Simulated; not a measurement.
{"formula": "CsH2Br3", "space_group": "C2/c", "property": "Bader charges", "method": {"name": "r²SCAN+rVV10, with Bader's analysis of the density", "program": "our DFT code", "known_error": "In our tests on over 100 crystals, our DFT code's and VASP's mean charges of an element differed by 0.01 e in the median, and by about 0.3 e at most, in perchlorates, where our DFT code's match a calculation with all the electrons."}, "notes": ["Sites are numbered by element in the order of the structure's list, and are given only where an element's atoms differ by 0.05 e or more.", "A Bader charge is not an oxidation state: in a salt it's usually smaller, and in an alloy it also counts how the atoms share the space.", "Our own script averages the atoms' charges, and gives any maximum of the density on a bond between two like atoms of a non-metal or metalloid to those atoms.", "The remaining notes are on the crystal's structure and ground state.", "The gap of a halide in r²SCAN+rVV10 is typically 25 to 35% too narrow, by our tests."], "caution": "The crystal's structure or ground state is in some doubt; see the notes after the results.", "structure": {"cell": {"a": 11.903, "b": 8.458, "c": 7.707, "beta": 122.96}, "sites": [["Cs", "4e", 0, 0.2122, 0.25], ["H", "8f", 0.126, 0.3649, 0.7519], ["Br", "4e", 0, 0.7876, 0.25], ["Br", "8f", 0.2094, 0.4822, 0.7153]], "relaxed_in": "r²SCAN+rVV10", "starting_structure": "a guess, made by putting other elements into another crystal's structure, and relaxing or resizing it with learned potentials"}, "values": {"mean_charges_e": {"Cs": 0.86, "H": 0.26, "Br": -0.46}, "charges_of_unlike_sites_e": {"Br1": -0.57, "Br2": -0.4}, "mean_basin_volumes_Å3": {"Cs": 38.3, "H": 4.2, "Br": 38.7}}, "ground_state": {"method": "r²SCAN+rVV10", "program": "our DFT code", "energy_above_hull_meV_per_atom": 0, "magnetic_order": "none"}, "notes_on_the_results": {"notes": ["The remaining notes are on the crystal's structure and ground state.", "The crystal's relaxation moved far from the starting structure."]}, "run_times": {"this_property": ["Our DFT code, r²SCAN+rVV10 single point with Bader charges (12 atoms, 5×5×5 k-mesh): 6 s on 16 vCPUs (AMD EPYC)."]}}